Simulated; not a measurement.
{"series": "Adsorption of the methylchlorosilanes on bare MgO(100)", "what_changes": "the number of Cl", "about": "These values are gathered from the members' own records, and the series may have further members that aren't given here. A pair of members is compared in the methods that have both. The methods disagree on it if two put it in opposite orders, each by more than any stated margin, and it's otherwise too close to tell if one is within that margin. Signs are counted likewise. A percentage is null where the mean size is within the margin. Agreement between methods doesn't show that they're right.", "quantities": [{"quantity": "adsorption energy, in eV", "methods_and_checks": ["Plane-wave PAW DFT, with one adsorbate in a periodic slab's cell. A learned potential proposed the poses, r²SCAN+rVV10 relaxed the best, and the other functionals took its lowest structure, which they relaxed again on metals and left as it was elsewhere, so another form may be lower in them. Each value is for the lowest structure found in which the adsorbate stays whole, counted from the clean slab and the free adsorbate, and is negative for binding. A member that reacted in every start, or in effect in its lowest structure, is missing. Reactions weren't searched for and no barrier was calculated, so a member with no remark on a lower product may be only metastable too. Members can also differ in their cell, as each one's coverage shows, and unlike surfaces in their slab's thickness and in how fully they're ended."], "members": [{"member": "SiMe4", "note": "0.7 per nm²; no bond to the surface; its class is unchecked against measurements", "r²SCAN+rVV10": -0.42, "rev-vdW-DF2": -0.32, "RPBE-D3": -0.59, "HSE06-D3": -0.63, "ωB97M-V": -0.44}, {"member": "SiMe3Cl", "note": "0.7 per nm²; Cl bonded to the surface's Mg at 2.82 Å; the search also met a lower product of a reaction, at -0.95 eV in r²SCAN+rVV10; its class is unchecked against measurements", "r²SCAN+rVV10": -0.5, "rev-vdW-DF2": -0.38, "RPBE-D3": -0.61, "HSE06-D3": -0.74, "ωB97M-V": -0.53}, {"member": "SiCl4", "note": "0.7 per nm²; Si bonded to the surface's O at 1.65 Å, with 1 Mg–O bond of the slab opened; its class is unchecked against measurements", "r²SCAN+rVV10": -1.56, "rev-vdW-DF2": -1.27, "RPBE-D3": -1.39, "HSE06-D3": -2.01, "ωB97M-V": -1.61}], "agreement": {"margin": 0.05, "all methods": {"on_each_member's_sign": {"agree": 3, "disagree": 0}, "on_each_pair's_order": {"agree": 2, "disagree": 0, "too_close_to_tell": 1}}, "rev-vdW-DF2 against r²SCAN+rVV10": {"on_each_member's_sign": {"agree": 3, "disagree": 0}, "on_each_pair's_order": {"agree": 3, "disagree": 0}, "mean_difference": 0.17, "mean_absolute_difference_as_percent_of_the_mean_size": 20.6, "mean_absolute_difference_in_changes_between_members_as_percent_of_their_mean_size": 16.7}, "RPBE-D3 against r²SCAN+rVV10": {"on_each_member's_sign": {"agree": 3, "disagree": 0}, "on_each_pair's_order": {"agree": 2, "disagree": 0, "too_close_to_tell": 1}, "mean_difference": -0.0367, "mean_absolute_difference_as_percent_of_the_mean_size": 18.1, "mean_absolute_difference_in_changes_between_members_as_percent_of_their_mean_size": 29.8}, "HSE06-D3 against r²SCAN+rVV10": {"on_each_member's_sign": {"agree": 3, "disagree": 0}, "on_each_pair's_order": {"agree": 3, "disagree": 0}, "mean_difference": -0.3, "mean_absolute_difference_as_percent_of_the_mean_size": 36.3, "mean_absolute_difference_in_changes_between_members_as_percent_of_their_mean_size": 21.1}, "ωB97M-V against r²SCAN+rVV10": {"on_each_member's_sign": {"agree": 3, "disagree": 0}, "on_each_pair's_order": {"agree": 3, "disagree": 0}, "mean_difference": -0.0333, "mean_absolute_difference_as_percent_of_the_mean_size": 4.0, "mean_absolute_difference_in_changes_between_members_as_percent_of_their_mean_size": 2.6}}}]}